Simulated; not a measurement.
{"formula": "Fr3Br2F", "space_group": "Cmcm", "property": "orbital make-up of the electronic states", "method": {"name": "r²SCAN+rVV10, with Löwdin's projections of the states", "program": "our DFT code", "known_error": "In our tests on 61 crystals, our DFT code and VASP agreed within 0.05 eV on a centre and 1 point on a share nine times in ten, but another choice of orbitals often changes a share by 10 to 60% of itself, and typically moves a centre by 0.1 eV, or by 0.3 for an early metal's d and 0.7 for a metal's p."}, "notes": ["Our DFT code projects the states on free atoms' orbitals, made orthogonal by Löwdin's method, and our own script averages over energy, so counts and shares are approximate.", "A shell's centre is the mean energy of the middle 80% of its filled states, over all its element's atoms, and its marks are the means around their 10% and 90% points. Its count includes its share of the bonds, so a formally empty shell has one too.", "What a shell has below the lowest energy that is counted, as in the 2s bands of N, O and F, is left out, so its count can be short.", "Energies are from the valence-band top, and states are counted down to −12 eV. A shell may have gaps between its marks, so its centre is a mean and needn't be a level. Weight in a distant band can pull a mark far out, and the centre too.", "The shares of the highest filled and the lowest empty state are means over any states that are degenerate with them. Those within 0.3 eV can differ, since a flatter band nearby can outweigh that state.", "These states are calculated without spin–orbit coupling, which would split Br 4p.", "The remaining notes are on the crystal's structure and ground state.", "Nearly all the compounds of Fr from which the hull is built are copies of like elements' compounds, so a missing competing phase is likelier than usual.", "The gap of a halide in r²SCAN+rVV10 is typically 25 to 35% too narrow, by our tests.", "With spin–orbit coupling a gap in r²SCAN+rVV10 is usually too narrow, so it needn't be nearer the real one than the gap without."], "caution": "Some of these results are doubtful; see the notes after them.", "structure": {"cell": {"a": 4.645, "b": 25.564, "c": 8.347}, "sites": [["Fr", "4c", 0, 0.2181, 0.25], ["Fr", "8f", 0, 0.4177, 0.0102], ["Br", "4c", 0, 0.0064, 0.25], ["Br", "4c", 0, 0.831, 0.25], ["F", "4c", 0, 0.6539, 0.25]], "relaxed_in": "r²SCAN+rVV10", "starting_structure": "a guess, made by putting other elements into another crystal's structure, with its cell estimated from like compounds, by learned potentials and a fit to DFT's volumes"}, "values": {"filled_shells": {"Br 4p": {"electrons_per_atom": 5.8, "centre_eV": -0.62, "lower_mark_eV": -1.1, "upper_mark_eV": -0.3}, "F 2p": {"electrons_per_atom": 5.8, "centre_eV": -1.48, "lower_mark_eV": -2.8, "upper_mark_eV": -1.2}}, "shares_within_0.3_eV_of_the_valence_band_top_percent": {"Br 4p": 96, "F 2p": 1, "the rest": 3}, "shares_within_0.3_eV_of_the_conduction_band_bottom_percent": {"Br 4p": 2, "the rest": 98}, "shares_of_the_highest_filled_state_percent": {"Br 4p": 96, "F 2p": 1, "the rest": 3}, "shares_of_the_lowest_empty_state_percent": {"Br 4p": 1, "the rest": 99}}, "ground_state": {"method": "r²SCAN+rVV10", "program": "our DFT code", "energy_above_hull_meV_per_atom": 54, "magnetic_order": "none"}, "notes_on_the_results": {"notes": ["The rest of the states lies in shells that aren't named, such as most elements' outer s, or in no orbital, as between the atoms. At the conduction-band bottom it is so large that the named shells are a poor description. Most metals' empty p shells aren't projected on, so their neighbours' counts and shares take in part of that weight."]}, "run_times": {"this_property": ["Our DFT code, r²SCAN+rVV10 single point with density of states (12 atoms, 108 k-points, 1,008-point k-mesh for the density of states): 1.8 min on 16 vCPUs (Intel Xeon)."]}}